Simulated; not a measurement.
{"formula": "Ti2V3Mn", "space_group": "R-3m", "property": "Bader charges", "method": {"name": "r²SCAN, with Bader's analysis of the density", "program": "our DFT code", "known_error": "In our tests on over 100 crystals, our DFT code's and VASP's mean charges of an element differed by 0.01 e in the median, and by about 0.3 e at most, in perchlorates, where our DFT code's match a calculation with all the electrons."}, "notes": ["A Bader charge is not an oxidation state: in a salt it's usually smaller, and in an alloy it also counts how the atoms share the space.", "Our own script averages the atoms' charges, and gives any maximum of the density on a bond between two like atoms of a non-metal or metalloid to those atoms.", "Electrons between the atoms, as in an electride, count as an atom's unless the density has a maximum there."], "values": {"mean_charges_e": {"Ti": 1.11, "V": -0.2, "Mn": -1.62}, "mean_basin_volumes_Å3": {"Ti": 11.5, "V": 14.6, "Mn": 18.2}}, "structure": {"cell": {"a": 5.1, "c": 11.306}, "sites": [["Ti", "6c", 0, 0, 0.3741], ["V", "9d", 0.5, 0, 0.5], ["Mn", "3a", 0, 0, 0]], "relaxed_in": "r²SCAN", "starting_structure": "a guess, made by putting other elements into another crystal's structure, and relaxing or resizing it with learned potentials"}, "ground_state": {"method": "r²SCAN", "program": "our DFT code", "energy_above_hull_meV_per_atom": 40, "magnetic_order": "none"}, "run_times": {"this_property": ["Our DFT code, r²SCAN single point with Bader charges (6 atoms, 11×11×11 k-mesh): 31 s on 4 vCPUs (AMD EPYC)."]}}